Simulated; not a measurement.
{"series": "Core-level shifts of Nb in tetragonal SrTiO₃", "what_changes": "its site, its partner and the charge", "about": "These values are gathered from the members' own records, and the series may have further members that aren't given here. A pair of members is compared in the methods that have both. The methods disagree on it if two put it in opposite orders, each by more than any stated margin, and it's otherwise too close to tell if one is within that margin. Signs are counted likewise. A percentage is null where the mean size is within the margin. Agreement between methods doesn't show that they're right.", "quantities": [{"quantity": "its Nb 3d shift, against the line of Nb_Ti(+1) in the same crystal, in eV", "methods_and_checks": ["Each is a ΔSCF shift in VASP, with a whole core hole, on r²SCAN's structure in a cell of 130 sites, and is positive for a higher binding energy. A small v is a vacancy. This method missed its lab check: r²SCAN's shifts of hosts' atoms were a mean 56% off those measured for the same bonds at surfaces, at interfaces and in films, mostly too large at charged defects and too small at neutral ones, and its shifts of guests were 89% off. That of Si–H in silicon had the wrong sign, and no metal's line was checked."], "members": [{"member": "Al_Ti–Nb_Ti(0)", "note": "The Nb has 6 O at 1.96 to 1.99 Å.", "r²SCAN": -0.01, "HSE06": -0.02, "PBEsol": 0.0}, {"member": "Mg_Ti–Nb_Ti(-1)", "note": "The Nb has 6 O at 1.90 to 2.01 Å.", "r²SCAN": -0.08, "HSE06": -0.1, "PBEsol": -0.07}], "agreement": {"margin": 0.1, "all methods": {"on_each_member's_sign": {"agree": 0, "disagree": 0, "too_close_to_tell": 2}, "on_each_pair's_order": {"agree": 0, "disagree": 0, "too_close_to_tell": 1}}, "HSE06 against r²SCAN": {"on_each_member's_sign": {"agree": 0, "disagree": 0, "too_close_to_tell": 2}, "on_each_pair's_order": {"agree": 0, "disagree": 0, "too_close_to_tell": 1}, "mean_difference": -0.015, "mean_absolute_difference_as_percent_of_the_mean_size": null, "mean_absolute_difference_in_changes_between_members_as_percent_of_their_mean_size": null}, "PBEsol against r²SCAN": {"on_each_member's_sign": {"agree": 0, "disagree": 0, "too_close_to_tell": 2}, "on_each_pair's_order": {"agree": 0, "disagree": 0, "too_close_to_tell": 1}, "mean_difference": 0.01, "mean_absolute_difference_as_percent_of_the_mean_size": null, "mean_absolute_difference_in_changes_between_members_as_percent_of_their_mean_size": null}}}]}